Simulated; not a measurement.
{"formula": "Fr2P2S6", "space_group": "Immm", "property": "orbital make-up of the electronic states", "method": {"name": "r²SCAN+rVV10, with Löwdin's projections of the states", "program": "our DFT code", "known_error": "In our tests on 61 crystals, our DFT code and VASP agreed within 0.05 eV on a centre and 1 point on a share nine times in ten, but another choice of orbitals often changes a share by 10 to 60% of itself, and typically moves a centre by 0.1 eV, or by 0.3 for an early metal's d and 0.7 for a metal's p."}, "notes": ["Our DFT code projects the states on free atoms' orbitals, made orthogonal by Löwdin's method, and our own script averages over energy, so counts and shares are approximate.", "A shell's centre is the mean energy of the middle 80% of its filled states, over all its element's atoms, and its marks are the means around their 10% and 90% points. Its count includes its share of the bonds, so a formally empty shell has one too.", "Energies are from the valence-band top, and states are counted down to −17 eV. A shell may have gaps between its marks, so its centre is a mean and needn't be a level. Weight in a distant band can pull a mark far out, and the centre too.", "The shares of the highest filled and the lowest empty state are means over any states that are degenerate with them. Those within 0.3 eV can differ, since a flatter band nearby can outweigh that state.", "The rest of the states lies in shells that aren't named, such as most elements' outer s, or in no orbital, as between the atoms. Most metals' empty p shells aren't projected on, so their neighbours' counts and shares take in part of that weight.", "The values leave out spin–orbit coupling.", "The remaining notes are on the crystal's structure and ground state.", "Nearly all the compounds of Fr from which the hull is built are copies of like elements' compounds, so a missing competing phase is likelier than usual.", "The gap in r²SCAN+rVV10 is typically 20 to 30% too narrow, by our tests."], "structure": {"cell": {"a": 7.252, "b": 8.924, "c": 9.582}, "sites": [["Fr", "4g", 0, 0.2648, 0], ["P", "4i", 0, 0, 0.3447], ["S", "4h", 0, 0.1747, 0.5], ["S", "8m", 0.2339, 0, 0.2393]], "relaxed_in": "r²SCAN+rVV10", "starting_structure": "a guess, made by putting other elements into another crystal's structure, with its cell estimated from like compounds, by learned potentials and a fit to DFT's volumes"}, "values": {"filled_shells": {"P 3p": {"electrons_per_atom": 2.8, "centre_eV": null, "lower_mark_eV": null, "upper_mark_eV": -3.4}, "S 3p": {"electrons_per_atom": 4.6, "centre_eV": -2.05, "lower_mark_eV": -6.1, "upper_mark_eV": -0.3}}, "shares_within_0.3_eV_of_the_valence_band_top_percent": {"S 3p": 98, "the rest": 2}, "shares_within_0.3_eV_of_the_conduction_band_bottom_percent": {"S 3p": 53, "P 3p": 18, "the rest": 30}, "shares_of_the_highest_filled_state_percent": {"S 3p": 99, "the rest": 1}, "shares_of_the_lowest_empty_state_percent": {"S 3p": 50, "P 3p": 19, "the rest": 30}}, "ground_state": {"method": "r²SCAN+rVV10", "program": "our DFT code", "energy_above_hull_meV_per_atom": 0, "magnetic_order": "none"}, "notes_on_the_results": {"notes": ["Part of P 3p lies far down, among the s bands, which pull its lower mark down to −13.0 eV, and can pull its centre too, which comes out at −7.27 eV, so neither is given as a value."]}, "run_times": {"this_property": ["Our DFT code, r²SCAN+rVV10 single point with density of states (10 atoms, 5×5×5 k-mesh, 10×10×10 k-mesh for the density of states): 31 s on 16 vCPUs (Intel Xeon)."]}}